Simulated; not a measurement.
{"formula": "LaRhGeSi", "space_group": "P2_1/m", "property": "orbital make-up of the electronic states", "method": {"name": "r²SCAN, with Löwdin's projections of the states", "program": "our DFT code", "known_error": "In our tests on 61 crystals, our DFT code and VASP agreed within 0.05 eV on a centre and 1 point on a share nine times in ten, but another choice of orbitals often changes a share by 10 to 60% of itself, and typically moves a centre by 0.1 eV, or by 0.3 for an early metal's d and 0.7 for a metal's p."}, "notes": ["Our DFT code projects the states on free atoms' orbitals, made orthogonal by Löwdin's method, and our own script averages over energy, so counts and shares are approximate.", "A shell's centre is the mean energy of the middle 80% of its filled states, over all its element's atoms, and its marks are the means around their 10% and 90% points. Its count includes its share of the bonds, so a formally empty shell has one too.", "Energies are from the Fermi level, and states are counted down to −12 eV, or −17 for La 5d, Ge 4s, Ge 4p and Si 3p. A shell may have gaps between its marks, so its centre is a mean and needn't be a level. Weight in a distant band can pull a mark far out, and the centre too.", "Densities of states are of both spins, and are converged to about 5%, except beside narrow peaks and in dips. Those at the Fermi level are averaged over about 0.1 eV, so beside a steep edge they take in its tail.", "The rest of the states lies in shells that aren't named, such as most elements' outer s, or in no orbital, as between the atoms. Most metals' empty p shells aren't projected on, so their neighbours' counts and shares take in part of that weight.", "The d shell of La is wide enough to take in part of the neighbours' states, so its weight in the filled states and at the Fermi level can be too high.", "The f shell of La is empty in the free atom, so its count is mixed in from other states, and its weight in the filled states and at the Fermi level depends much on the projection."], "structure": {"cell": {"a": 4.52, "b": 4.197, "c": 8.518, "beta": 101.49}, "sites": [["La", "2e", 0.088, 0.25, 0.1998], ["Rh", "2e", 0.3731, 0.25, 0.6006], ["Ge", "2e", 0.4486, 0.25, 0.9058], ["Si", "2e", 0.8314, 0.25, 0.5098]], "relaxed_in": "r²SCAN", "starting_structure": "a guess, made by putting other elements into another crystal's structure, and relaxing or resizing it with learned potentials"}, "values": {"filled_shells": {"La 5d": {"electrons_per_atom": 2.2, "centre_eV": -2.76, "lower_mark_eV": -8.3, "upper_mark_eV": -0.5}, "La 4f": {"electrons_per_atom": 0.2, "centre_eV": -1.87, "lower_mark_eV": -5.9, "upper_mark_eV": -0.2}, "Rh 4d": {"electrons_per_atom": 8.4, "centre_eV": -3.55, "lower_mark_eV": -5.8, "upper_mark_eV": -1.7}, "Ge 4s": {"electrons_per_atom": 1.3, "centre_eV": -8.79, "lower_mark_eV": -10.5, "upper_mark_eV": -4.9}, "Ge 4p": {"electrons_per_atom": 2.7, "centre_eV": -2.89, "lower_mark_eV": -6.2, "upper_mark_eV": -1.1}, "Si 3p": {"electrons_per_atom": 2.6, "centre_eV": -4.19, "lower_mark_eV": -7.4, "upper_mark_eV": -1.1}}, "states_at_the_fermi_level_per_eV_per_atom": 0.51, "mean_states_per_eV_per_atom_in_ranges_from_the_fermi_level": {"−1.5 to 0 eV": 0.39, "−0.3 to 0 eV": 0.36, "0 to 0.3 eV": 0.78, "0 to 1.5 eV": 0.51}, "shares_at_the_fermi_level_percent": {"La 5d": 33, "Rh 4d": 25, "Si 3p": 16, "Ge 4p": 11, "La 4f": 6, "Ge 4s": 3, "the rest": 6}, "states_at_the_fermi_level_per_eV_per_atom_of_its_element": {"La 5d": 0.68, "La 4f": 0.12, "Rh 4d": 0.5, "Ge 4s": 0.063, "Ge 4p": 0.22, "Si 3p": 0.33}}, "ground_state": {"method": "r²SCAN", "program": "our DFT code", "energy_above_hull_meV_per_atom": 0, "magnetic_order": "none"}, "notes_on_the_results": {"notes": ["Within 1.5 eV of the Fermi level the density of states, per eV and atom and averaged over about 0.1 eV, is highest (0.88) at +0.25 eV. It stays above half of that from −0.03 to +0.62 eV. Within 1.5 eV of the Fermi level it is lowest (0.26) at +0.85 eV."]}, "run_times": {"this_property": ["Our DFT code, r²SCAN single point with density of states (8 atoms, 360 k-points, 1,920-point k-mesh for the density of states): 34 s on 16 vCPUs (AMD EPYC)."]}}